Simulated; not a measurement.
{"formula": "La3ScS6", "space_group": "Pnnm", "property": "lattice thermal conductivity", "of": {"temperature_K": 300}, "method": {"name": "the phonons' Boltzmann equation with three-phonon, four-phonon and isotope scattering, and wave-like tunnelling between branches, on forces from r²SCAN", "program": "The DFT code, phono3py 4.13 and FourPhonon 1.3, with our own scripts for the force constants", "known_error": "In our test of r²SCAN near 300 K on 44 crystals that are bonded in three dimensions, it lay typically 13% above single crystals' measured values and 50% above polycrystals', and one in ten was off by a factor of 2."}, "notes": ["The crystal is taken as perfectly ordered, and any mixing of its elements on one kind of site, as in a solid solution, would usually lower the conductivity, and greatly if their masses differ widely.", "The conductivity is a mean over directions, for the perfect lattice as it is at 0 K, whether or not that survives to this temperature.", "The force constants were fitted to the forces in 36 randomly displaced supercells, with Born charges found by perturbation theory with r²SCAN.", "The strongest bonds set the cubic forces' share, which says little of a loosely held atom.", "The carriers' medians are weighted by the heat that each mode carries, and that of the free path needn't be the product of the other two. These medians follow whichever modes still carry the heat, so more scattering can raise them.", "The carriers' speed along a direction is only its part that way, and the figures that name no direction are of the mean.", "Branches are counted from the lowest at each wavevector.", "The phonons' mesh has 117 wavevectors, and a listed mode's share of the heat is that of all its equivalent wavevectors together. The modes nearest Γ also stand for the longer waves that the mesh misses, so their shares, and those of the lowest frequencies, depend on the mesh.", "Tunnelling between branches is in the conductivity, and is left out of the shares of the heat and of the medians.", "An element's sites are numbered in the order in which the structure lists them.", "Wavevectors q are in the reciprocal axes of the conventional cell."], "caution": "The crystal's structure or ground state is in some doubt; see the notes after the results.", "values": {"conductivity_W_per_m_K": 2.0, "conductivity_by_axis_W_per_m_K": {"a": 1.3, "b": 1.4, "c": 3.4}, "isotopically_pure_conductivity_W_per_m_K": 2.0, "conductivity_in_100_nm_grains_W_per_m_K": 1.6, "conductivity_by_axis_within_one_100_nm_grain_W_per_m_K": {"a": 1.0, "b": 1.0, "c": 2.6}, "frequency_below_which_heat_is_carried_in_100_nm_grains_cm-1": {"50%": 61, "90%": 149}, "percent_of_heat_by_the_lowest_three_branches_in_100_nm_grains": 35, "lattice_thermal_diffusivity_mm2_per_s": 1.2, "isochoric_heat_capacity_MJ_per_m3_K": 1.62, "heat_carriers": {"median_free_path_nm": 21, "median_speed_km_per_s": 2.4, "median_lifetime_ps": 8.3, "percent_of_heat_capacity_that_carries_half_the_heat": 0.84}, "heat_carriers_along_the_best_direction": {"median_speed_km_per_s": 1.7, "median_lifetime_ps": 6.0, "percent_of_heat_capacity_that_carries_half_the_heat": 1.2}, "heat_carriers_along_the_worst_direction": {"median_speed_km_per_s": 1.9, "median_lifetime_ps": 14, "percent_of_heat_capacity_that_carries_half_the_heat": 0.23}, "frequency_below_which_heat_is_carried_cm-1": {"50%": 49, "90%": 132}, "percent_of_heat_by_frequency_cm-1": {"0 to 20": 6, "20 to 40": 35, "40 to 60": 19, "60 to 80": 12, "80 to 100": 7, "100 to 120": 8, "120 to 140": 4, "140 to 160": 3, "160 to 180": 1, "over 180": 5}, "percent_of_heat_by_branch": {"1": 19, "2": 17, "3": 11, "4": 5, "5": 5, "6": 2, "7 to 120": 41}, "modes_that_carry_the_most_heat": [{"branch": 3, "at": "q = (0, 0, 1/13)", "equivalent_wavevectors": 2, "frequency_cm-1": 35, "speed_km_per_s": 5.4, "lifetime_ps": 31, "percent_of_heat": 6.5}, {"branch": 1, "at": "q = (0, 1/3, 1/13)", "equivalent_wavevectors": 4, "frequency_cm-1": 25, "speed_km_per_s": 2.5, "lifetime_ps": 48, "percent_of_heat": 4.0}, {"branch": 5, "at": "q = (0, 1/3, 1/13)", "equivalent_wavevectors": 4, "frequency_cm-1": 49, "speed_km_per_s": 4.3, "lifetime_ps": 12, "percent_of_heat": 2.9}, {"branch": 2, "at": "q = (1/3, 0, 1/13)", "equivalent_wavevectors": 4, "frequency_cm-1": 30, "speed_km_per_s": 2.8, "lifetime_ps": 24, "percent_of_heat": 2.8}, {"branch": 1, "at": "q = (0, 0, 1/13)", "equivalent_wavevectors": 2, "frequency_cm-1": 19, "speed_km_per_s": 2.9, "lifetime_ps": 42, "percent_of_heat": 2.4}, {"branch": 2, "at": "q = (1/3, 1/3, 1/13)", "equivalent_wavevectors": 8, "frequency_cm-1": 34, "speed_km_per_s": 2.4, "lifetime_ps": 16, "percent_of_heat": 2.3}, {"branch": 2, "at": "q = (0, 1/3, 1/13)", "equivalent_wavevectors": 4, "frequency_cm-1": 25, "speed_km_per_s": 2.6, "lifetime_ps": 24, "percent_of_heat": 2.2}, {"branch": 2, "at": "q = (1/3, 0, 0)", "equivalent_wavevectors": 2, "frequency_cm-1": 22, "speed_km_per_s": 2.7, "lifetime_ps": 29, "percent_of_heat": 2.1}], "heat_capacity_weighted_anharmonic_linewidth_percent_of_frequency": 2.0, "cubic_forces_at_classical_thermal_displacements_percent_of_harmonic": 16, "four_phonon_percent_of_heat_carrying_phonons_scattering": 5, "tunnelling_percent_of_conductivity": 15}, "structure": {"cell": {"a": 14.071, "b": 16.805, "c": 4.009}, "sites": [["La", "4g", 0.2466, 0.1012, 0], ["La", "4g", 0.3177, 0.8511, 0], ["La", "4g", 0.453, 0.2834, 0], ["Sc", "2a", 0, 0, 0], ["Sc", "2c", 0, 0.5, 0], ["S", "4g", 0.1046, 0.2468, 0], ["S", "4g", 0.1221, 0.894, 0], ["S", "4g", 0.1818, 0.4794, 0], ["S", "4g", 0.1851, 0.7111, 0], ["S", "4g", 0.4118, 0.5741, 0], ["S", "4g", 0.4791, 0.1008, 0]], "relaxed_in": "r²SCAN", "starting_structure": "a guess, made by putting other elements into another crystal's structure, and relaxing or resizing it with learned potentials"}, "ground_state": {"method": "r²SCAN", "program": "dft", "energy_above_hull_meV_per_atom": 2, "magnetic_order": "none"}, "notes_on_the_results": {"notes": ["The conductivity would be 5% higher without four-phonon scattering, and 1% lower in the relaxation-time approximation.", "Our own correction for the longest sound waves, which phono3py's mesh samples poorly, gives 14% of the conductivity.", "The grains' walls are taken to scatter every phonon. The conductivity in grains includes 0.30 W/(m K) of tunnelling, which was calculated again with the walls' scattering added to the modes' widths. The values by axis within one grain include tunnelling.", "Tunnelling isn't calculated again for the mean values without four-phonon scattering and with one isotope of each element, but is held at 0.30 W/(m K).", "By the fitted force constants, the lowest optical mode at Γ is 44 cm⁻¹, moving the atoms mostly along b, with 71% of its kinetic energy on La (44% on La3 and 22% on La1) and 25% on S; and the lowest mode of the waves that double the cell, at q = (0, 1/2, 0), is 26 cm⁻¹, moving the atoms mostly along a, with 67% of its kinetic energy on La (25% on La1 and 22% on La3) and 27% on S. Under 40 cm⁻¹ the fit can be off by tens of cm⁻¹, and can hide a weak instability. A mode can be low because its atoms are heavy, so these shares needn't show which atom is held most loosely.", "A separate calculation of its harmonic spectrum, by frozen waves, found no imaginary mode at its own wavevectors.", "The remaining notes are on the crystal's structure and ground state.", "Learned potentials relaxed some other structures of this formula and put them higher, and DFT didn't calculate them, so one may still be lower.", "At its size, the gap in r²SCAN is typically 20 to 40% too narrow, by our tests, and can be under half the real one."]}, "run_times": {"this_property": ["Drawing of randomly displaced supercells: 3 s on 4 vCPUs (AMD EPYC).", "r²SCAN single point, 40 runs: from 18 s (160 atoms, 1 k-point) to 5.2 min (200 atoms, 2×2×2 k-mesh) on 16 vCPUs, summing to 38 min.", "r²SCAN DFPT permittivity and Born charges with their ground state (40 atoms, 28 k-points, further k-points of its own for the field's response): 3.0 min on 16 vCPUs (AMD EPYC).", "phono3py and FourPhonon, phonon Boltzmann transport with three-phonon scattering and randomly sampled four-phonon processes, after a fit of force constants to given forces (40 atoms, 117 three-phonon q-points): 8.4 min on 16 vCPUs (Intel Xeon).", "Together these used 13 vCPU-hours."]}}